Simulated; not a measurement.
{"property": "how strain changes a point defect's energies", "host": "polar orthorhombic HfO2", "formula": "HfO2", "defect": "Al on a site of Hf paired with Ta on a site of Hf", "symbol": "Al_Hf–Ta_Hf", "method": "Plane-wave PAW DFT, in a supercell of 144 sites with one k-point away from Γ, Gaussian smearing of 0.01 eV and no symmetry, at 0 K and without vibrations, dispersion or spin–orbit coupling. Each charge starts from its own lowest site, structure and spin, which a search of many sites, rebonded shapes and random moves had found in r²SCAN and HSE06, without strain and with an older build. HSE06 relaxed the atoms to 0.005 eV/Å without strain, and to 0.01 at each strain of the series. DD-r²SCAN and r²SCAN each moved the atoms again, without strain. Each method has its own lattice and elastic constants, and its cutoff's middle is 510 eV in HSE06, 570 eV in DD-r²SCAN and 570 eV in r²SCAN. DD-r²SCAN is a dielectric-dependent global hybrid on r²SCAN, whose 21.2% of exact exchange is the inverse of r²SCAN's optical permittivity. Each relaxed cell was searched for lower electronic states, with an open shell's net spin held. A strained one starts from the unstrained structure and magnetic order, so another form may come lower under strain. Dipoles come from the stress less the perfect supercell's, averaged over the defect's own symmetry. Charged formation energies have Kumagai and Oba's correction, with r²SCAN's static permittivity and its slope in the strain. Their dipoles take the band edge's own slope, in place of the program's estimated offset.", "known_error": "Against measurements, and as a share of their mean size, HSE06 missed the volumes of 12 dopants in Si, Ge, GaAs and diamond by 20% on average, the pressure shifts of 16 levels in Si, Ge, GaAs and InP by 19%, and the traceless dipoles of 6 defects in Si and diamond by 26%, with every clear sign right. Most of those levels' shifts are largely the band's own. No other host was checked, and so no oxide or nitride.", "definitions": "Strain and stress are positive in tension. The conventional cell's a lies along x and its b in the plane of x and y, and tensors are listed as xx, yy, zz, yz, xz and xy. The elastic dipole is minus the formation energy's slope in the strain, with the atoms' chemical potentials fixed. The relaxation volume is that energy's slope in the pressure, where 1 Å³ is 6.24 meV/GPa. It's the crystal's change of volume at a fixed number of sites. An atom's listed neighbours are only its nearest, and may leave out bonds that are over about a tenth longer. A charged defect's values depend on where its electrons go, and have the Fermi level tied to the valence band's top unless they name the conduction band. Where a strain splits either edge, dipoles and slopes take its mean, while the series takes the highest valence state and the lowest conduction one. Under biaxial strain the crystal is a film on the named plane with a free face, and under uniaxial stress a bar along the named direction with free sides, both by linear elasticity. The values hold only for the printed form and its copies under the host's symmetry. Any form on an unlike site or along an unlike bond wasn't strained, though it can lie close in energy and have slopes of the other sign.", "notes": ["By the search it can also take the charge -8, -6, -5, -4, -3, -2 and +2, at which it wasn't strained.", "All the methods share a supercell and k-point that needn't have the host's symmetry. Where an unpaired electron has nearly equal orbitals to choose from, that can pick one or turn the dipole.", "At a biaxial strain of -2% in HSE06, the charge -1 may have changed its form, as an atom moved 0.31 Å."], "host_crystal": {"space_group": "Pca2_1", "a_b_c_Å": {"HSE06": [5.245, 5.034, 5.061], "DD-r²SCAN": [5.226, 5.017, 5.043], "r²SCAN": [5.246, 5.03, 5.059]}, "volume_per_atom_Å3": {"HSE06": 11.14, "DD-r²SCAN": 11.02, "r²SCAN": 11.12}, "bulk_modulus_GPa": {"HSE06": 222, "DD-r²SCAN": 235, "r²SCAN": 223}, "elastic_constants_in_HSE06_GPa": {"C11": 384, "C12": 146, "C13": 108, "C22": 425, "C23": 134, "C33": 416, "C44": 100, "C55": 93, "C66": 137}, "band_gap_eV": {"HSE06": 6.09, "DD-r²SCAN": 6.9, "r²SCAN": 4.94}, "gap_under_pressure_meV_per_GPa": {"HSE06": 8.8, "DD-r²SCAN": 11.3, "r²SCAN": 11.1}, "dipole_to_add_per_unit_charge_for_the_conduction_band_in_HSE06_eV": [-0.1, 2.9, 3.4, 0.0, 0.0, 0.0]}, "states": [{"charge": 1, "net_spin_μB": 1, "structure_in_HSE06": {"point_group_within_0.04_Å": "1", "in_words": "One Al has 6 O at 1.91 to 1.99 Å, and lies 0.34 Å from a site of Hf, which in the perfect crystal has 7 neighbours at a mean 2.15 Å. One Ta has 7 O at 1.92 to 2.26 Å, and lies on a site of Hf, which in the perfect crystal has 7 neighbours at a mean 2.15 Å. The host's other largest moves are O by 0.35 Å and O by 0.34 Å. The largest moments, in μB, are 0.74 on O and 0.14 on O.", "nearest_atoms_Å": ["Ta -1.42 -1.14 -0.13", "Al 1.42 1.15 0.13", "O 1.71 2.16 1.72", "O -2.29 -2.73 -0.80", "O -0.62 -0.03 -1.49", "O 2.46 -0.13 1.17", "O 0.44 2.55 -0.80", "O 2.81 2.21 -0.74", "O -0.08 0.20 0.97", "O 2.09 -0.08 -1.29", "O -2.71 -0.19 1.11", "O -0.92 -2.11 1.63", "O 0.26 -2.16 -0.78", "O -3.07 -0.17 -1.34"]}, "Bader_charges_and_volumes_in_HSE06": "Al +2.59 e and 3.4 Å³; Ta +3.12 e and 8.9 Å³; the perfect host's Hf +2.78 e and 9.7 Å³; the perfect host's O -1.39 e and 11.9 Å³", "elastic_dipole_eV": {"HSE06": [-4.1, -12.0, -8.3, 1.8, 2.7, 0.8], "DD-r²SCAN": [-4.8, -13.1, -8.9, 1.7, 3.1, 0.6], "r²SCAN": [-5.5, -11.4, -8.3, 2.3, 2.8, 1.9]}, "relaxation_volume_Å3": {"HSE06": -5.7, "DD-r²SCAN": -5.9, "r²SCAN": -5.9}, "relaxation_volume_with_the_Fermi_level_at_the_conduction_band_Å3": {"HSE06": -4.3, "DD-r²SCAN": -4.1, "r²SCAN": -4.1}, "slopes_of_the_formation_energy": {"meV_per_%_of_biaxial_strain": {"(0 0 1)": {"HSE06": 113, "DD-r²SCAN": 125, "r²SCAN": 119}}, "meV_per_%_of_strain_under_uniaxial_stress": {"[1 0 0]": {"HSE06": -8, "DD-r²SCAN": -8, "r²SCAN": 6}}}}, {"charge": 0, "net_spin_μB": 0, "structure_in_HSE06": {"point_group_within_0.1_Å": "1", "in_words": "One Al has 6 O at 1.90 to 2.11 Å, and lies 0.27 Å from a site of Hf, which in the perfect crystal has 7 neighbours at a mean 2.15 Å. One Ta has 7 O at 1.92 to 2.25 Å, and lies on a site of Hf, which in the perfect crystal has 7 neighbours at a mean 2.15 Å. The host's other largest moves are O by 0.37 Å.", "nearest_atoms_Å": ["Ta -1.40 -1.23 -0.09", "Al 1.40 1.23 0.09", "O 1.76 2.10 1.73", "O 0.37 2.61 -0.75", "O -0.61 -0.13 -1.45", "O -2.25 -2.83 -0.76", "O 2.94 2.11 -0.72", "O -2.70 -0.29 1.16", "O 2.09 -0.11 -1.26", "O -0.08 0.15 1.01", "O -0.88 -2.19 1.66", "O 0.30 -2.24 -0.73", "O 2.48 -0.20 1.20", "O -3.05 -0.28 -1.29"]}, "Bader_charges_and_volumes_in_HSE06": "Al +2.59 e and 3.6 Å³; Ta +3.11 e and 8.8 Å³", "elastic_dipole_eV": {"HSE06": [-3.6, -12.3, -10.7, 2.5, 3.3, 3.5], "DD-r²SCAN": [-4.8, -13.0, -11.2, 2.8, 3.5, 3.6], "r²SCAN": [-3.6, -11.7, -10.3, 2.6, 3.4, 3.6]}, "relaxation_volume_Å3": {"HSE06": -6.2, "DD-r²SCAN": -6.5, "r²SCAN": -6.0}, "slopes_of_the_formation_energy": {"meV_per_%_of_biaxial_strain": {"(0 0 1)": {"HSE06": 97, "DD-r²SCAN": 111, "r²SCAN": 92}}, "meV_per_%_of_strain_under_uniaxial_stress": {"[1 0 0]": {"HSE06": -18, "DD-r²SCAN": -11, "r²SCAN": -17}}}}, {"charge": -1, "net_spin_μB": 1, "structure_in_HSE06": {"point_group_within_0.04_Å": "1", "in_words": "One Ta has 7 O at 1.97 to 2.33 Å, and lies on a site of Hf, which in the perfect crystal has 7 neighbours at a mean 2.15 Å. One Al has 6 O at 1.89 to 2.10 Å, and lies 0.28 Å from a site of Hf, which in the perfect crystal has 7 neighbours at a mean 2.15 Å. The host's other largest moves are O by 0.35 Å. The largest moments, in μB, are 0.73 on Ta.", "nearest_atoms_Å": ["Al 1.39 1.24 0.08", "Ta -1.39 -1.24 -0.08", "O 1.76 2.12 1.71", "O 0.37 2.62 -0.77", "O 2.94 2.10 -0.75", "O -0.58 -0.13 -1.49", "O -0.10 0.23 1.05", "O -2.30 -2.90 -0.85", "O -0.87 -2.18 1.68", "O 2.12 -0.14 -1.29", "O 2.47 -0.19 1.17", "O -2.78 -0.29 1.18", "O 0.31 -2.31 -0.83", "O -3.07 -0.24 -1.34"]}, "Bader_charges_and_volumes_in_HSE06": "Ta +2.68 e and 10.4 Å³; Al +2.59 e and 3.6 Å³", "elastic_dipole_eV": {"HSE06": [-3.6, -5.9, -5.1, 4.3, 3.8, 2.8], "DD-r²SCAN": [-4.1, -5.9, -4.9, 4.6, 3.8, 2.8], "r²SCAN": [-3.5, -5.5, -4.8, 4.2, 3.7, 2.8]}, "relaxation_volume_Å3": {"HSE06": -3.4, "DD-r²SCAN": -3.4, "r²SCAN": -3.2}, "relaxation_volume_with_the_Fermi_level_at_the_conduction_band_Å3": {"HSE06": -4.8, "DD-r²SCAN": -5.2, "r²SCAN": -5.0}, "slopes_of_the_formation_energy": {"meV_per_%_of_biaxial_strain": {"(0 0 1)": {"HSE06": 65, "DD-r²SCAN": 71, "r²SCAN": 61}}, "meV_per_%_of_strain_under_uniaxial_stress": {"[1 0 0]": {"HSE06": 10, "DD-r²SCAN": 14, "r²SCAN": 10}}}}], "levels": [{"transition": "(+1/0)", "above_the_valence_band_eV": {"HSE06": 0.88, "DD-r²SCAN": 1.33, "r²SCAN": 0.22}, "growth_of_its_distance_from_the_valence_band_meV_per_GPa": {"HSE06": -3, "DD-r²SCAN": -3, "r²SCAN": -1}, "growth_of_its_distance_from_the_conduction_band_meV_per_GPa": {"HSE06": 12, "DD-r²SCAN": 15, "r²SCAN": 12}}, {"transition": "(0/-1)", "above_the_valence_band_eV": {"HSE06": 4.99, "DD-r²SCAN": 5.38, "r²SCAN": 4.27}, "growth_of_its_distance_from_the_valence_band_meV_per_GPa": {"HSE06": 17, "DD-r²SCAN": 19, "r²SCAN": 17}, "growth_of_its_distance_from_the_conduction_band_meV_per_GPa": {"HSE06": -8, "DD-r²SCAN": -8, "r²SCAN": -6}}], "agreement_of_the_methods": "Each of the defect's volumes and slopes has 3 methods. Of the 13 that aren't close to zero, they agree on every sign, and their range is a median 12% of the largest size. They agree on the order of the charges' volumes.", "series_in_HSE06": {"hydrostatic_pressure": {"volume_change_%": [-1.5, 0.0, 1.5], "pressure_GPa": [3.48, 0.0, -3.15], "band_gap_eV": [6.121, 6.085, 6.062], "charge_+1": {"change_in_formation_energy_meV": [-129, 0, 97], "the_same_at_the_conduction_band_meV": [-93, 0, 74], "mean_distance_from_Al_to_its_6_nearest_O_Å": [1.946, 1.952, 1.957], "mean_distance_from_Ta_to_its_5_nearest_O_Å": [2.002, 2.004, 2.006]}, "charge_0": {"change_in_formation_energy_meV": [-140, 0, 113], "mean_distance_from_Al_to_its_6_nearest_O_Å": [1.985, 1.991, 1.997], "mean_distance_from_Ta_to_its_5_nearest_O_Å": [2.002, 2.004, 2.006]}, "charge_-1": {"change_in_formation_energy_meV": [-80, 0, 63], "mean_distance_from_Ta_to_its_5_nearest_O_Å": [2.058, 2.063, 2.067], "mean_distance_from_Al_to_its_6_nearest_O_Å": [1.99, 1.996, 2.001]}, "(+1/0)_above_the_valence_band_eV": [0.869, 0.88, 0.896], "(0/-1)_above_the_valence_band_eV": [5.049, 4.989, 4.939]}, "biaxial_strain_on_(0 0 1)": {"strain_%": [-2.0, -1.0, 0.0, 1.0, 2.0], "stress_GPa": [-10.51, -5.04, 0.0, 4.52, 8.34], "volume_change_per_unit_strain": 1.42, "band_gap_eV": [6.093, 6.098, 6.085, 6.081, 6.102], "rise_of_the_valence_top_beyond_its_mean_slope_meV": [17, -2, 0, -3, -18], "charge_+1": {"change_in_formation_energy_meV": [-292, -136, 0, 80, 81], "the_same_at_the_conduction_band_meV": [-284, -123, 0, 75, 98], "mean_distance_from_Al_to_its_6_nearest_O_Å": [1.943, 1.948, 1.952, 1.955, 1.958], "mean_distance_from_Ta_to_its_5_nearest_O_Å": [2.003, 2.004, 2.004, 2.003, 1.994]}, "charge_0": {"change_in_formation_energy_meV": [-286, -121, 0, 66, 52], "mean_distance_from_Al_to_its_6_nearest_O_Å": [1.983, 1.987, 1.991, 1.995, 1.999], "mean_distance_from_Ta_to_its_5_nearest_O_Å": [2.004, 2.005, 2.004, 2.002, 1.994]}, "charge_-1": {"change_in_formation_energy_meV": [-258, -90, 0, 39, -4], "mean_distance_from_Ta_to_its_5_nearest_O_Å": [2.062, 2.062, 2.063, 2.062, 2.053], "mean_distance_from_Al_to_its_6_nearest_O_Å": [2.023, 1.996, 1.996, 1.999, 2.002]}, "(+1/0)_above_the_valence_band_eV": [0.886, 0.894, 0.88, 0.867, 0.851], "(0/-1)_above_the_valence_band_eV": [5.016, 5.021, 4.989, 4.962, 4.934]}, "uniaxial_stress_along_[1 0 0]": {"strain_%": [-1.0, 0.0, 1.0], "stress_GPa": [-3.36, 0.0, 3.11], "volume_change_per_unit_strain": 0.54, "band_gap_eV": [6.071, 6.085, 6.102], "charge_+1": {"change_in_formation_energy_meV": [-5, 0, -24], "the_same_at_the_conduction_band_meV": [-19, 0, -7], "mean_distance_from_Al_to_its_6_nearest_O_Å": [1.952, 1.952, 1.952], "mean_distance_from_Ta_to_its_5_nearest_O_Å": [2.006, 2.004, 2.002]}, "charge_0": {"change_in_formation_energy_meV": [8, 0, -31], "mean_distance_from_Al_to_its_6_nearest_O_Å": [1.993, 1.991, 1.989], "mean_distance_from_Ta_to_its_5_nearest_O_Å": [2.006, 2.004, 2.002]}, "charge_-1": {"change_in_formation_energy_meV": [-20, 0, -1], "mean_distance_from_Ta_to_its_5_nearest_O_Å": [2.063, 2.063, 2.061], "mean_distance_from_Al_to_its_6_nearest_O_Å": [1.999, 1.996, 1.993]}, "(+1/0)_above_the_valence_band_eV": [0.892, 0.88, 0.873], "(0/-1)_above_the_valence_band_eV": [4.961, 4.989, 5.019]}}, "run_times": ["HSE06 relaxation and search for lower states of the perfect supercell, in the DFT code (144 atoms): 43 s on one H200.", "HSE06 relaxation and search for lower states, in the DFT code, 3 runs (144 atoms): 42 to 54 s each on one H100.", "HSE06 relaxations and searches for lower states under strain of the perfect supercell, in the DFT code, 3 runs (144 atoms): 71 to 142 s each on one H200.", "HSE06 relaxations and searches for lower states under strain, in the DFT code, 3 runs (144 atoms): 281 to 399 s each on one H100.", "DD-r²SCAN relaxation and search for lower states of the perfect supercell, in the DFT code (144 atoms): 57 s on one H100.", "DD-r²SCAN relaxation and search for lower states, in the DFT code, 3 runs (144 atoms): 54 to 72 s each on one H100.", "r²SCAN relaxation and search for lower states of the perfect supercell, in the DFT code (144 atoms): 171 s on 16 vCPUs (AMD EPYC).", "r²SCAN relaxation and search for lower states, in the DFT code, 3 runs (144 atoms): 286 to 439 s each on 16 vCPUs (AMD EPYC 9755)."]}